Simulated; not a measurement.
{"material": "amorphous Al₆₅Si₃₅ oxynitride with 12% N", "family": "silicate, aluminate and oxynitride glasses", "design": {"Al": 65, "Mg": 0, "Sr": 0, "La": 0, "Y": 0, "Sc": 0, "Ta": 0, "Ti": 0, "nitrogen": 12}, "nominal_atomic_percent": {"Al": 25.19, "Si": 13.56, "O": 53.89, "N": 7.35}, "method": "One small cell of this glass, which a learned potential quenched from the melt. r²SCAN in the DFT code relaxed the atoms without spin, in a cell whose volume the potential had set, and HSE06 was run on the result. A gap lies between a cell's highest filled and lowest empty levels at Γ, so tail and defect states count. The formation energy is from the elements' crystals and O₂ and N₂ molecules, with no correction. The quench is many orders of magnitude faster than any real melt's, and the glass has no hydrogen or pores, so a deposited film may be denser or lighter. This composition may crystallise, unmix or lose nitrogen when it is really melted.", "check_against_measurements": "None of these values has been checked against measurements.", "atoms_in_the_cell": {"Al": 20, "N": 6, "O": 43, "Si": 11}, "shows_crystalline_order": false, "formation_energy_ev_per_atom": -2.779, "r2scan_gap_ev": 3.382, "hse06_gap_ev": 4.331, "relaxation": {"converged": true, "steps": 9, "energy_change_ev": -0.097, "largest_force_left_ev_per_angstrom": 0.019}, "structure_from_the_learned_potential": {"cubic_cell_side_angstrom": 9.931, "positions_angstrom": {"Al": [[2.128, 4.16, 2.591], [2.208, 6.356, 0.342], [2.788, 9.338, 7.705], [9.151, 7.451, 0.807], [6.893, 2.283, 4.318], [6.422, 5.424, 3.983], [0.365, 8.017, 8.251], [9.687, 4.574, 0.64], [9.106, 3.325, 3.454], [1.337, 4.161, 7.7], [6.674, 5.725, 1.352], [0.875, 5.097, 5.118], [7.372, 1.499, 7.391], [6.42, 1.037, 0.874], [7.434, 8.144, 3.704], [1.764, 0.247, 3.081], [4.94, 3.129, 1.929], [0.476, 1.347, 8.064], [9.443, 0.627, 5.169], [8.547, 4.444, 7.598]], "N": [[5.192, 4.906, 5.285], [5.866, 1.777, 2.8], [7.219, 5.594, 7.204], [2.42, 5.075, 6.257], [3.484, 0.495, 3.644], [8.966, 8.899, 4.708]], "O": [[5.076, 3.924, 7.799], [3.342, 2.785, 5.157], [1.413, 8.504, 3.112], [9.386, 7.123, 7.065], [5.646, 2.545, 0.251], [5.063, 9.73, 1.369], [6.541, 1.785, 5.927], [9.843, 4.304, 6.397], [0.77, 3.885, 3.773], [7.332, 6.833, 4.989], [8.919, 7.928, 2.441], [5.775, 4.579, 2.397], [8.641, 1.785, 4.107], [2.448, 5.426, 8.75], [7.621, 4.032, 4.064], [6.059, 7.993, 9.764], [9.063, 1.143, 6.874], [0.786, 7.34, 9.89], [3.011, 5.082, 3.748], [2.2, 7.636, 7.448], [8.046, 0.726, 1.354], [7.463, 3.089, 8.305], [8.471, 5.811, 0.944], [0.304, 6.474, 4.311], [6.61, 6.8, 2.723], [1.077, 9.638, 8.13], [3.237, 3.114, 1.831], [1.687, 2.499, 7.745], [0.757, 1.063, 1.949], [6.814, 0.454, 8.836], [3.334, 0.37, 6.417], [3.618, 7.306, 0.778], [7.049, 8.336, 7.205], [4.577, 6.463, 7.377], [9.628, 1.737, 9.523], [1.287, 0.972, 4.779], [6.197, 5.051, 9.788], [1.332, 5.115, 1.308], [9.164, 3.176, 1.648], [6.056, 9.208, 3.794], [8.597, 8.385, 9.328], [9.83, 4.52, 8.846], [3.877, 9.328, 9.021]], "Si": [[9.403, 1.539, 1.138], [5.589, 5.234, 6.895], [6.057, 3.665, 9.042], [7.101, 8.757, 8.756], [7.842, 7.04, 6.538], [2.957, 1.204, 5.118], [4.544, 8.519, 0.28], [3.595, 4.403, 5.092], [0.062, 7.952, 3.765], [2.991, 6.214, 7.393], [5.051, 0.289, 3.086]]}}, "structure_relaxed_by_dft": {"cubic_cell_side_angstrom": 9.931, "positions_angstrom": {"Al": [[2.124, 4.161, 2.599], [2.214, 6.356, 0.339], [2.803, 9.357, 7.686], [9.165, 7.459, 0.8], [6.888, 2.295, 4.325], [6.413, 5.443, 3.981], [0.393, 8.012, 8.219], [9.692, 4.573, 0.649], [9.1, 3.321, 3.463], [1.335, 4.141, 7.684], [6.672, 5.718, 1.365], [0.856, 5.107, 5.116], [7.357, 1.502, 7.377], [6.399, 1.076, 0.955], [7.453, 8.164, 3.723], [1.766, 0.207, 3.108], [4.9, 3.146, 1.955], [0.47, 1.345, 8.052], [9.447, 0.633, 5.168], [8.548, 4.451, 7.612]], "N": [[5.191, 4.896, 5.285], [5.845, 1.787, 2.806], [7.214, 5.59, 7.207], [2.413, 5.074, 6.244], [3.484, 0.488, 3.651], [8.996, 8.905, 4.704]], "O": [[5.082, 3.903, 7.8], [3.342, 2.796, 5.105], [1.472, 8.453, 3.147], [9.388, 7.099, 7.068], [5.634, 2.559, 0.27], [5.055, 9.72, 1.387], [6.517, 1.808, 5.926], [9.837, 4.314, 6.408], [0.775, 3.865, 3.783], [7.323, 6.846, 4.998], [8.943, 7.957, 2.428], [5.741, 4.601, 2.399], [8.623, 1.784, 4.11], [2.426, 5.422, 8.74], [7.608, 4.038, 4.046], [6.059, 8.008, 9.745], [9.049, 1.158, 6.872], [0.798, 7.346, 9.87], [3.021, 5.096, 3.73], [2.219, 7.641, 7.44], [8.028, 0.74, 1.371], [7.466, 3.088, 8.315], [8.472, 5.815, 0.937], [0.25, 6.445, 4.279], [6.626, 6.814, 2.721], [1.083, 9.64, 8.084], [3.208, 3.118, 1.809], [1.675, 2.483, 7.699], [0.735, 0.998, 1.977], [6.816, 0.461, 8.814], [3.362, 0.393, 6.411], [3.64, 7.287, 0.765], [7.07, 8.347, 7.203], [4.573, 6.434, 7.397], [9.657, 1.693, 9.535], [1.292, 0.959, 4.784], [6.208, 5.047, 9.79], [1.332, 5.137, 1.318], [9.188, 3.163, 1.65], [6.086, 9.246, 3.81], [8.599, 8.404, 9.33], [9.831, 4.476, 8.858], [3.861, 9.34, 9.034]], "Si": [[9.412, 1.511, 1.144], [5.591, 5.21, 6.896], [6.062, 3.661, 9.053], [7.11, 8.777, 8.752], [7.843, 7.038, 6.541], [2.95, 1.215, 5.115], [4.55, 8.522, 0.27], [3.586, 4.415, 5.077], [0.078, 7.951, 3.755], [2.984, 6.208, 7.388], [5.045, 0.285, 3.108]]}}, "run_times": ["a learned potential's quench at 7 K/ps in LAMMPS, 4 melts to a run, 4 runs (400 atoms): 3,909 to 4,590 s each on 4 vCPUs (AMD EPYC).", "a learned potential's quench of 6 small cells in LAMMPS (80 atoms): 261 s on 4 vCPUs (AMD EPYC).", "r²SCAN relaxation, 6 runs (80 atoms): 17 to 42 s each on 16 vCPUs (AMD EPYC, Intel Xeon).", "r²SCAN single point, 6 runs (80 atoms): 5 to 16 s each on 16 vCPUs (AMD EPYC, Intel Xeon).", "HSE06 single point, 6 runs (80 atoms): 15 to 38 s each on 16 vCPUs (AMD EPYC, Intel Xeon)."]}